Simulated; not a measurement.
{"material": "P4₂/mnm RuO₂(110) on Pnnm RuAs₂(101)", "family": "metals on semiconductors and insulators", "design": {"substrate": "RuAs2", "film": "RuO2", "fit": 1}, "method": "One abrupt interface between two stoichiometric slabs in vacuum, at 0 K, with the film strained to the substrate. Each crystal was relaxed beforehand in r²SCAN+rVV10 in VASP. The learned potential PET-MAD ranked its faces and endings, and with D3 chose the arrangement, and but for a ferromagnet set the film's thinning and inner displacements and each slab's far face, which DFT holds as they are. r²SCAN+rVV10 in our DFT code (PAW, 480 eV, dipole correction) relaxed up to 6 Å on each side of the interface, and the same atoms of each slab alone, for up to three pairs of endings. The values are those of the pair with the highest work of separation less what its two cuts cost in the potential. Band edges are those of the unstrained bulk crystals in HSE06, plus any spin–orbit shift from r²SCAN in VASP, lined up by the atoms' potentials in each slab's middle, and followed to the interface along any field there.", "check_against_measurements": {"summary": "The barriers were compared with published measurements on 249 pairs, whatever face was measured and with a pair's two barriers related by its measured gap, and were 0.45 eV off for electrons and 0.53 for holes (root mean square), with the largest misses on wide gaps. Their differences between two substrates under one metal beat predicting none, though for electrons only narrowly without the gaps of over 5 eV, but those between two metals on one substrate didn't: they were 0.44 eV off against 0.38, though 70% of those measured at 0.2 eV or more had the right sign. The works were compared with those of 62 pairs, mostly from liquid drops on ceramics or glass and then raised by 28% (the median by which the solid metals' calculated surface energies exceed their liquids' measured surface tensions), and were 0.76 J/m² too high on average, most of all on nitrides, SiC and diamond, and their differences were worse than predicting none (1.04 against 0.54 J/m²). The dipole is unchecked. Where two metals' barriers were calculated to differ by 0.65 eV or more, the measured difference was typically a third of that, so a ranking of metals is the calculation's, and may not hold in real contacts. The 25 electron barriers that were calculated at 0.6 eV or less, with 1.5 eV or more for holes, were 0.5 eV too low on average. About a fifth of the library was added after this comparison: most of its magnets, ordered alloys and semimetals, every crystal of over 24 atoms, and those with Pr, Nd or a noble gas. Eleven electron barriers with those metals, seven of them Cr's, were then 0.77 eV off, or 0.43 without Cr on BN, which was 2.2 eV too low. Three more were stopped unfinished.", "properties": {"electron barrier": {"bar": "missed, with an error in a change of substrate of 0.63 eV, against a bar of 0.40 and 1.31 for predicting no change", "least_change_taken_as_resolved": "0.65 eV"}, "hole barrier": {"bar": "missed, with an error in a change of substrate of 0.80 eV, against a bar of 0.40 and 1.71 for predicting no change", "least_change_taken_as_resolved": "0.8 eV"}}, "failed": {"a barrier's change between two metals on one substrate": "an error of 0.44 eV, against a bar of 0.40 and 0.38 for predicting no change", "work of separation": "an error in a change of 1.04 J/m², against a bar of 0.45 and 0.54 for predicting no change"}}, "known_limit": "Against measurements of liquid metals on crystals with a gap, this method's works of separation did worse than predicting no change. They are those of ideal, clean faces, and can be many times the measured ones, above all on diamond, SiC and nitrides.", "warnings": ["Nothing tests whether the two crystals would react, or whether this interface could be grown. Other faces, endings or oxygen contents can give very different values."], "caution": "Some of these results are doubtful; see the notes after them.", "substrate": {"formula": "RuAs2", "space_group": "Pnnm", "lattice_lengths_A": [5.427, 6.193, 2.992], "face": "(101)", "cells_in_the_ending": 1, "outer_planes_before_relaxing": "As₂, Ru₂ at 0.4 Å, As₂ at 0.9 Å, As₂ at 2.6 Å", "hse06_gap_eV": 1.0, "spin_orbit_coupling_included": true, "bare_ionisation_energy_eV": 5.33, "bare_electron_affinity_eV": 4.33}, "film": {"formula": "RuO2", "space_group": "P4_2/mnm", "lattice_lengths_A": [4.469, 4.469, 3.11], "face": "(110)", "cells_in_the_ending": 1, "outer_planes_before_relaxing": "O, Ru₂O₂ at 1.2 Å, O at 2.5 Å", "bare_work_function_eV": 5.48}, "fit": "2 cells of RuO₂(110) on 1 of RuAs₂(101), with [1-10] along [010], in 38.4 Å² and 102 atoms; the film is strained by −0.4% and −1.9% in the plane and +0.5% along its normal", "values": {"electron_barrier_eV": 0.66, "hole_barrier_eV": 0.34, "work_of_separation_J_per_m2": 1.98, "shortest_distance_across_A": 1.85, "interface_dipole_eV": 0.49}, "standard_errors": {}, "definitions": {"electron_barrier_eV": "The substrate's conduction edge less the Fermi level.", "hole_barrier_eV": "The Fermi level less the substrate's valence edge.", "work_of_separation_J_per_m2": "The energy to part the interface into two relaxed slabs, with the film still strained.", "shortest_distance_across_A": "The shortest distance between an atom of the substrate and one of the film.", "interface_dipole_eV": "How far joining raises the film's levels against the substrate's, from where a common vacuum level puts them."}, "search": ["the learned potential PET-MAD, with D3's dispersion, relaxed 32 placings, and has a work of separation of 2.07 J/m² for this one", "RuAs₂ ends, before relaxing and in one cell of its face, in As₂, Ru₂ at 0.4 Å, As₂ at 0.9 Å, As₂ at 2.6 Å", "RuO₂ ends, before relaxing and in one cell of its face, in O, Ru₂O₂ at 1.2 Å, O at 2.5 Å"], "other_endings": [], "bonding": "shortest distance across 1.85 Å (O–As, the film's atom first); contacts within 1.17 times their covalent radii and 0.7 Å of both atoms' shortest: O–As 2.6 per nm² at 1.85 Å, O–Ru 2.6 per nm² at 2.04 Å, Ru–As 2.6 per nm² at 2.49 Å, Ru–Ru 2.6 per nm² at 3.31 Å", "structure": {"cell_A": [[6.193, 0.0, 0.0], [0.0, 6.197, 0.0], [0.0, 0.0, 50.4]], "symbols": "As As Ru Ru As As As As Ru Ru As As As As Ru Ru As As As As Ru Ru As As As As Ru Ru As As As As Ru Ru As As As As Ru Ru As As As As Ru Ru As As As As Ru Ru As As O Ru Ru O O O O Ru Ru O O O O Ru Ru O O O O Ru Ru O O O O Ru Ru O O O O Ru Ru O O O O Ru Ru O O O O Ru Ru O O O", "substrate_atoms": 54, "positions_from_the_learned_potential_A": [[2.25, 4.58, 7.63], [0.85, 1.48, 7.64], [0.07, 5.45, 8.11], [3.03, 2.35, 8.11], [3.94, 0.09, 8.22], [5.35, 3.19, 8.22], [2.27, 3.12, 10.2], [0.83, 0.02, 10.2], [6.18, 3.92, 10.63], [3.11, 0.82, 10.62], [3.94, 4.77, 11.03], [5.35, 1.67, 11.03], [2.27, 1.66, 12.78], [0.83, 4.76, 12.78], [0.0, 2.47, 13.22], [3.1, 5.57, 13.22], [3.92, 3.28, 13.67], [5.37, 0.18, 13.67], [2.27, 0.21, 15.4], [0.83, 3.31, 15.4], [0.0, 1.02, 15.84], [3.1, 4.12, 15.84], [3.92, 1.83, 16.29], [5.37, 4.93, 16.29], [2.27, 4.97, 18.02], [0.83, 1.87, 18.02], [0.0, 5.78, 18.46], [3.1, 2.68, 18.46], [3.92, 0.39, 18.91], [5.37, 3.49, 18.91], [2.27, 3.52, 20.64], [0.83, 0.42, 20.64], [0.0, 4.33, 21.08], [3.1, 1.23, 21.08], [3.92, 5.14, 21.53], [5.37, 2.04, 21.53], [2.27, 2.08, 23.26], [0.83, 5.18, 23.26], [0.0, 2.89, 23.7], [3.1, 5.99, 23.7], [3.92, 3.7, 24.15], [5.37, 0.6, 24.15], [2.27, 0.64, 25.88], [0.82, 3.72, 25.88], [6.19, 1.45, 26.31], [3.08, 4.54, 26.29], [3.94, 2.28, 26.78], [5.35, 5.36, 26.79], [2.19, 5.32, 28.45], [0.83, 2.19, 28.6], [6.13, 6.14, 28.88], [3.11, 3.12, 28.88], [3.84, 0.76, 29.31], [5.45, 3.82, 29.55], [5.9, 3.5, 42.77], [2.8, 3.5, 41.48], [5.9, 5.05, 41.66], [3.98, 5.05, 41.63], [1.62, 5.05, 41.63], [5.9, 3.5, 40.37], [2.8, 3.5, 39.61], [5.9, 3.5, 38.43], [2.8, 5.05, 38.39], [0.9, 5.05, 38.41], [4.71, 5.05, 38.41], [2.8, 3.5, 37.17], [5.9, 3.5, 36.47], [2.79, 3.5, 35.24], [5.9, 5.04, 35.22], [3.99, 5.05, 35.22], [1.61, 5.05, 35.26], [5.93, 3.5, 34.0], [2.72, 3.52, 33.32], [5.84, 3.51, 31.99], [2.75, 5.03, 32.07], [0.85, 5.07, 31.95], [4.65, 5.06, 32.09], [2.77, 3.44, 30.85], [5.9, 0.4, 42.77], [2.8, 0.41, 41.48], [5.9, 1.95, 41.66], [3.98, 1.95, 41.63], [1.62, 1.95, 41.63], [5.9, 0.4, 40.37], [2.8, 0.4, 39.61], [5.9, 0.4, 38.43], [2.8, 1.95, 38.39], [0.9, 1.95, 38.41], [4.71, 1.95, 38.41], [2.8, 0.4, 37.17], [5.9, 0.4, 36.47], [2.79, 0.4, 35.24], [5.9, 1.96, 35.22], [3.99, 1.95, 35.22], [1.61, 1.95, 35.25], [5.92, 0.4, 33.99], [2.74, 0.39, 33.3], [5.84, 0.4, 32.06], [2.74, 1.97, 32.12], [0.84, 1.94, 31.95], [4.65, 1.95, 32.08], [2.88, 0.44, 30.85]], "relaxed_positions_A": [[2.25, 4.58, 7.63], [0.85, 1.48, 7.64], [0.07, 5.45, 8.11], [3.03, 2.35, 8.11], [3.94, 0.09, 8.22], [5.35, 3.19, 8.22], [2.27, 3.12, 10.2], [0.83, 0.02, 10.2], [6.18, 3.92, 10.63], [3.11, 0.82, 10.62], [3.94, 4.77, 11.03], [5.35, 1.67, 11.03], [2.27, 1.66, 12.78], [0.83, 4.76, 12.78], [0.0, 2.47, 13.22], [3.1, 5.57, 13.22], [3.92, 3.28, 13.67], [5.37, 0.18, 13.67], [2.27, 0.21, 15.4], [0.83, 3.31, 15.4], [0.0, 1.02, 15.84], [3.1, 4.12, 15.84], [3.92, 1.83, 16.29], [5.37, 4.93, 16.29], [2.27, 4.97, 18.02], [0.83, 1.87, 18.02], [0.0, 5.78, 18.46], [3.1, 2.68, 18.46], [3.92, 0.39, 18.91], [5.37, 3.49, 18.91], [2.27, 3.52, 20.64], [0.83, 0.42, 20.64], [0.0, 4.33, 21.08], [3.1, 1.23, 21.08], [3.92, 5.14, 21.53], [5.37, 2.04, 21.53], [2.27, 2.08, 23.26], [0.83, 5.18, 23.26], [0.0, 2.89, 23.7], [3.1, 5.99, 23.7], [3.92, 3.7, 24.15], [5.37, 0.6, 24.15], [2.27, 0.63, 25.87], [0.83, 3.71, 25.88], [6.2, 1.45, 26.32], [3.09, 4.53, 26.3], [3.93, 2.26, 26.78], [5.36, 5.35, 26.78], [2.21, 5.33, 28.43], [0.81, 2.19, 28.56], [6.15, 6.12, 28.88], [3.09, 3.13, 28.89], [3.82, 0.77, 29.33], [5.45, 3.83, 29.53], [5.9, 3.52, 42.79], [2.8, 3.53, 41.5], [5.9, 5.07, 41.68], [3.98, 5.08, 41.65], [1.62, 5.08, 41.64], [5.9, 3.53, 40.39], [2.8, 3.52, 39.63], [5.9, 3.52, 38.44], [2.8, 5.07, 38.41], [0.9, 5.07, 38.43], [4.71, 5.07, 38.43], [2.8, 3.52, 37.19], [5.9, 3.52, 36.49], [2.8, 3.53, 35.26], [5.9, 5.06, 35.24], [4.0, 5.08, 35.23], [1.61, 5.08, 35.28], [5.93, 3.52, 34.01], [2.69, 3.54, 33.34], [5.81, 3.56, 31.98], [2.72, 5.05, 32.1], [0.83, 5.12, 31.96], [4.61, 5.09, 32.14], [2.75, 3.47, 30.87], [5.9, 0.42, 42.79], [2.8, 0.43, 41.5], [5.9, 1.97, 41.68], [3.98, 1.98, 41.65], [1.62, 1.98, 41.64], [5.9, 0.43, 40.39], [2.8, 0.42, 39.63], [5.9, 0.43, 38.44], [2.8, 1.97, 38.41], [0.9, 1.98, 38.43], [4.71, 1.98, 38.43], [2.8, 0.43, 37.19], [5.9, 0.42, 36.49], [2.8, 0.42, 35.25], [5.91, 1.99, 35.24], [4.0, 1.97, 35.22], [1.61, 1.97, 35.27], [5.92, 0.43, 34.03], [2.71, 0.42, 33.32], [5.8, 0.45, 32.13], [2.7, 2.0, 32.13], [0.8, 1.98, 31.94], [4.62, 2.0, 32.11], [2.86, 0.47, 30.88]], "largest_force_eV_per_A": 0.037}, "notes_on_the_results": {"warnings": ["Alone, the slab of RuAs₂ has states deep in its gap, as a face that isn't fully reconstructed does. Its bare levels, the dipole and the work may therefore be far from a real surface's."]}, "run_times": ["structure search with the learned potential PET-MAD and D3 (102 atoms): 212 s on 16 vCPUs (AMD EPYC).", "r²SCAN+rVV10 potentials and edges of a bulk crystal in our DFT code (6 atoms): 9 s on 16 vCPUs (AMD EPYC).", "HSE06 band edges of a bulk crystal in our DFT code (6 atoms): 8 s on 16 vCPUs (AMD EPYC).", "r²SCAN+rVV10 relaxation of a slab in our DFT code, 3 runs (48 to 102 atoms): 71 to 357 s each on 16 vCPUs (AMD EPYC).", "r²SCAN+rVV10 single point of a slab in our DFT code, 3 runs (48 to 102 atoms): 50 to 269 s each on 16 vCPUs (AMD EPYC)."]}